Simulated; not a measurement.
{"reaction": "HfCp2Cl2 + SiH3NHSiH3 → Hf(N(SiH3)2)CpCl2 + CpH", "site": "SiH3NHSiH3 stands for an imide bridge. The surface is silicon nitride.", "what": "Exchange. It breaks Hf–C and H–N, and makes Hf–N and H–C.", "abbreviations": {"CpH": "cyclopentadiene, C5H6", "Cp": "cyclopentadienyl, C5H5"}, "about": "In area-selective deposition, unwanted growth often starts at a few sites or flaws of the surface that should stay bare. This is one first reaction at such a site, of a precursor, a fragment of one, an inhibitor, a co-reactant or a by-product. The second reactant is a small molecule that stands for one site of a surface, and its other groups only cap the bonds that would go on into the solid. It's free in the gas, so it lacks the solid's stiffness, crowding and neighbouring sites, and a cap that bends round and binds can set a value or a trend. Each molecule is taken as a monomer, though some dimerise, as many of Al's do. The entropies and rates are those of two free molecules, so they don't give a chance of sticking to a surface. The reaction was listed by rule, so the same pair may react faster in another way, and its molecules may never have been made. A complex may be held by a cap, and needn't be the lowest. Formulas show which atoms were joined at the start, and no multiple bonds.", "method": {"program": "PySCF 2.15.1, in Gaussian basis sets with density fitting. Elements beyond Kr have scalar-relativistic core potentials, and lighter ones no relativity.", "search": "The learned potential OrbMol-v2 searched each molecule's shapes, conformers and spins. It sought the path from random guesses with the bonds half made, and by drawing the free molecules together, and followed each saddle down on both sides. Isomers of one complex are taken to interconvert freely.", "structures": "The lowest few forms of each molecule and the lowest path's saddles were relaxed in ωB97X-D3(BJ), in def2-TZVP with def2-SVP on C and H. So were that path's intermediates, and the reactants' complex and the deepest one where the potential binds them by over 34 kJ/mol, in one whole spin. That functional also gave the harmonic vibrations (by finite differences), the dipoles, the Mayer bond orders and the Hirshfeld charges, whose free atoms are spherical, spin-restricted Hartree–Fock ones.", "energies": "Single points on those structures in def2-TZVPD, with no counterpoise correction. ωB97M-V is the main method, and each molecule has the spin that is lowest in it. Open shells are unrestricted, and so is a singlet saddle, pair's complex or molecule with a partly filled d shell, where ωB97X-D3(BJ) finds that lower. Those states were tested for stability only in that functional, from which the others start. The d⁰ molecules of Cr, Ru and Os were tested too, unless a doubt says otherwise, but are taken as open shells only where all four functionals prefer that by 8 kJ/mol or more, since exact exchange favours it. Other singlet molecules are restricted and untested. r²SCAN has no exact exchange, and usually puts barriers too low. Spin–orbit coupling is left out, but for the levels of free O, OH and halogen atoms, which are from separate first-order PBE0 runs in our DFT code.", "thermal_terms": "Ideal gases at 1 bar, of rigid rotors with unscaled harmonic vibrations, each in one conformer. The entropy of modes under about 100 cm⁻¹ is damped by Grimme's formula. All the methods share these terms.", "rates": "Transition-state theory from the free reactants over each saddle, with Eckart's tunnelling. That is in series with their meeting, as hard spheres 5 Å across, and with the products' parting, by detailed balance with such a meeting (or for a single product, with its falling apart at kT/h). They're forward rates, in the limit of high pressure, with any complex in a steady state. An error of 10 kJ/mol changes one eightfold at 300 °C. The shared entropies' error can be tenfold too, and isn't in the spread."}, "known_errors": ["Against measurements on small molecules, ωB97M-V missed three of our five marks. Its reaction enthalpies are off by 7 kJ/mol on average (8%) in 27 cases with no transition metal, which passed, and by 20 (24%) in 14 with one, which missed. Its 16 rates of abstraction are off threefold on average, which passed. Its 12 other rates are off twentyfold, and their changes between like cases by 106%, which missed. The worst are its only two of transition metals: Ti(NMe2)4 with NH3 is ten million times too slow, for no known reason, and Fe(CO)4 with H2, which changes spin, 20,000 times too fast. Its 20 activation energies are off by 7 kJ/mol (42%), which missed. In that order CCSD(T), which lacks that Ti case, is off by 6%, 16%, elevenfold, eightfold and 21%. Four more cases have no calculated rate. Nearly all the rates are of silanes and germanes, and none is of Mo, W, Ru, Rh or Ir, nor of an exchange between centres, a silylation, an addition to an oxo or a transfer of O.", "In 47 random cases with a rate, most of them small, a separate search from other random starts gave one over ten times higher in 1 (2%), by 300,000 times, and over ten times lower in 2.", "DFT refines only the potential's lowest saddle for a stage, unless that fails. ", "No site's model was checked against a measurement on a surface. So a small difference between two sites may be chance."], "molecules": {"HfCp2Cl2": {"spin": "singlet", "reacting_bonds": ["Hf–C 2.48 Å, order 0.39; summed over that group's 5 donor atoms, 1.80"], "charges_e": ["Hf +0.51"], "dipole_D": 4.73, "symmetry_number": 2}, "SiH3NHSiH3": {"spin": "singlet", "reacting_bonds": ["H–N 1.01 Å, order 0.91"], "dipole_D": 0.92, "symmetry_number": 2}, "Hf(N(SiH3)2)CpCl2": {"spin": "singlet", "reacting_bonds": ["Hf–N 2.04 Å, order 0.99"], "charges_e": ["Hf +0.60"], "dipole_D": 3.34, "symmetry_number": 1}, "CpH": {"spin": "singlet", "reacting_bonds": ["H–C 1.11 Å, order 0.92"], "dipole_D": 0.49, "symmetry_number": 2}}, "reaction_enthalpy_at_298_K_kJ_mol": {"ωB97M-V": 53.8, "PW6B95-D3(BJ)": 57.6, "PBE0-D3(BJ)": 51.2, "r²SCAN-D4": 45.8, "range": "11.8 kJ/mol, 23% of their mean size", "signs": "agree"}, "of_which_zero_point_kJ_mol": -3.4, "reaction_entropy_at_298_K_J_mol_K": 5.0, "ωB97M-V_reaction_free_energy_at_1_bar_kJ_mol": {"100 °C": 51.9, "200 °C": 51.5, "300 °C": 51.0, "400 °C": 50.6}, "paths": [{"whole_spin": "singlet", "tries": 160, "path": "The lowest found. A lower one may exist.", "stages": [{"saddle_between": "the reactants' complex and the products' complex, by descents on the potential, whose saddle is like this one", "imaginary_mode_cm-1": "1222i", "enthalpy_over_the_free_reactants_at_298_K_kJ_mol": {"ωB97M-V": 122.1, "PW6B95-D3(BJ)": 117.8, "PBE0-D3(BJ)": 108.1, "r²SCAN-D4": 105.8, "range": "16.3 kJ/mol, 14% of their mean size", "signs": "agree"}, "of_which_zero_point_kJ_mol": -7.1, "entropy_at_298_K_J_mol_K": -205.4, "parting": ["Hf–C 2.65 Å, order 0.40; summed over that group's 5 donor atoms, 0.64", "H–N 1.43 Å, order 0.25"], "forming": ["Hf–N 2.18 Å, order 0.67", "H–C 1.33 Å, order 0.57"], "charge_on_the_first_reactants_atoms_e": 0.1, "structure_Å": "Hf 0.00 0.00 0.00; C 1.94 0.72 -1.42; H 2.34 1.72 -1.26; C 0.87 0.39 -2.29; H 0.29 1.08 -2.90; C 0.63 -1.01 -2.18; H -0.14 -1.56 -2.70; C 1.55 -1.53 -1.23; H 1.63 -2.57 -0.93; C 2.35 -0.46 -0.77; H 3.16 -0.53 -0.04; C 1.46 -0.16 2.20; H 2.07 0.62 1.74; C 0.43 0.10 3.19; H 0.02 1.08 3.42; C 0.05 -1.10 3.74; H -0.72 -1.25 4.49; C 0.77 -2.17 3.05; H 0.84 -3.20 3.39; C 1.74 -1.53 2.21; H 2.48 -2.05 1.60; Cl 0.01 2.29 0.69; Cl -2.11 0.27 -1.13; Si -2.43 -1.22 1.65; H -2.60 -1.92 2.95; H -2.34 0.24 1.88; H -3.58 -1.57 0.79; N -0.91 -1.75 0.92; H -0.07 -2.11 2.02; Si -1.06 -3.27 0.11; H -2.13 -4.08 0.76; H -1.40 -3.13 -1.33; H 0.22 -4.01 0.23"}], "lowest_complexes_found": [{"what": "the reactants' complex", "enthalpy_over_the_free_reactants_at_298_K_kJ_mol": {"ωB97M-V": -30.2, "PW6B95-D3(BJ)": -31.7, "PBE0-D3(BJ)": -29.8, "r²SCAN-D4": -25.4, "range": "6.3 kJ/mol, 22% of their mean size", "signs": "agree"}, "entropy_at_298_K_J_mol_K": -170.1, "parting": ["Hf–C 2.48 Å, order 0.40; summed over that group's 5 donor atoms, 1.88", "H–N 1.01 Å, order 0.89"], "forming": ["Hf–N 4.24 Å, order 0.02", "H–C 3.41 Å, order 0.00"], "charge_on_the_first_reactants_atoms_e": 0.12}]}], "rates": {"°C": [100, 200, 300, 400], "log10_rate_constant_cm3_per_molecule_and_s": {"ωB97M-V": [-33.7, -30.1, -27.6, -25.8], "PW6B95-D3(BJ)": [-33.1, -29.6, -27.2, -25.5], "PBE0-D3(BJ)": [-31.8, -28.5, -26.3, -24.7], "r²SCAN-D4": [-31.4, -28.2, -26.1, -24.5], "range": [2.3, 1.9, 1.5, 1.3]}, "ωB97M-V_log10_chance_per_collision": [-24.2, -20.5, -18.1, -16.4], "ωB97M-V_limited_at_300_°C_by": "a saddle", "ωB97M-V_tunnelling_factor_at_the_highest_saddle": [3.0, 1.9, 1.5, 1.4]}, "run_times": ["search over shapes, conformers and spins, with the learned potential OrbMol-v2, 4 runs (10 to 23 atoms): 15 to 185 s each on 4 vCPUs (AMD EPYC).", "ωB97X-D3(BJ) relaxations and vibrations, and single points in four functionals, in PySCF, 2 runs (22 to 23 atoms): 2,091 to 4,402 s each on 16 vCPUs (AMD EPYC).", "ωB97X-D3(BJ) relaxations and vibrations, and single points in four functionals, in PySCF, 2 runs (10 to 11 atoms): 154 s each on 4 vCPUs (AMD EPYC, Intel Xeon).", "search for a reaction's path, with the learned potential OrbMol-v2, 2 runs (33 atoms): 1,779 to 2,811 s each on 16 vCPUs (AMD EPYC).", "ωB97X-D3(BJ) saddle search and vibrations, and single points in four functionals, in PySCF (33 atoms): 2,946 s on 32 vCPUs (AMD EPYC).", "ωB97X-D3(BJ) relaxation of a complex, its vibrations, and single points in four functionals, in PySCF (33 atoms): 5,747 s on 32 vCPUs (AMD EPYC)."]}